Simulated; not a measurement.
{"film": "amorphous In–Ga oxide (In:Ga = 1:1)", "defect": "one H in an oxygen vacancy", "series": "Single H atoms in oxygen vacancies in amorphous In–Ga oxide (In:Ga = 1:1), from site to site", "method": "Plane-wave PAW DFT in our DFT code, at the one k-point (¼, ¼, ¼) and at the film's own fixed lattice. r²SCAN found the structures, with the middle of a smooth cutoff at 330 eV in the searches and then at 540 eV. HSE06, DD-PBE0 and HISS are single points at those structures, at 510 eV. DD-PBE0 has 1/ε∞ = 0.275 of exact exchange, by the film's calculated ε∞, and HISS is a double range-separated hybrid. An even number of electrons was relaxed without spin, and then tested for a lower magnetic state in r²SCAN, but in the hybrids only at saddles with a narrow gap. \"HSE06, relaxed\" is no single point, but has each structure converged again in HSE06. At each charge DFT relaxed starting structures about the site, and for a full shell that stayed there a learned potential proposed more. The lowest form at the site was taken, which needn't be the lowest in the cell. Where hops were searched, it then settled, step by step, into any lower minimum that it reaches with its electrons kept, either over less than 0.2 eV or, if that minimum is no hop away, by a way no higher than its lowest hop. Values are for the settled form unless they say otherwise. Only forms with the H on metal were searched, and a hydroxyl beside trapped electrons may lie lower. Further electrons count as the defect's if a metal within 4.2 Å of the H has a good share of them, so their trap may be a new bond beside it. Some starts at −1 moved metals or an O by 1 to 3 Å to make room for one, and how fast such a form arises is unknown. The learned potential followed up only the first round of those starts, and only where that gave a new or lower form. A hop moves an O or H by over 1.5 Å to another site, or changes what an H is bonded to. It keeps any trapped electrons at every minimum and saddle on its way, and in r²SCAN has a barrier back of at least 0.15 eV. Its barrier is r²SCAN's highest saddle over the start, with no zero-point energy or correction for images. Where it has several, those within 0.1 eV of that one were tested too, and some lower ones, as where its prefactor is large. Its rate adds the waiting time over any of them that lengthens the wait by a quarter or more in some method. An untested one may still be the slowest. A rate is along that one way, and counts no time in any minimum but the start. A hop's end may fall further. A single hop may be undone, so these aren't the activation energies of diffusion. Climbing-image nudged elastic bands (NEBs) ran towards the likeliest neighbouring minima. A saddle was sought at each hump, and any that converged was relaxed down both sides, until saddles, or NEBs with no hump, joined the two ends, or a few rounds had run. The lowest hops found are given, with each sort of end in turn. Rates are from harmonic transition-state theory with quantum modes and no thermal expansion, times Skodje and Truhlar's tunnelling factor for a parabolic barrier. A prefactor is one saddle's rate divided by exp(−barrier/kT), so it includes the zero-point energy, which the barrier leaves out. Every method's rate has r²SCAN's prefactor, in which any other mode within 15 cm⁻¹ of zero counts as 15. The modes are the whole cell's, at the lower cutoff. Structures and charges are r²SCAN's. In, Ga and Zn count as bonded to O within 2.65, 2.35 and 2.5 Å, and to H within 2.45, 2.2 and 2.25. A bond to O is broken or made if it passes that by 0.15 Å on both sides. Coordinates are in Å from the O, the vacant site, the H or the middle of two H.", "film's_making": "The film is modelled by 8 cubic, periodic and stoichiometric cells of 180 atoms, with no surface and no hydrogen of their own. A learned potential cooled each from a melt, at 10 K/ps from 1,900 to 700 K, at no pressure. r²SCAN relaxed the cells to zero pressure, though a cube keeps a shear stress of about 1 GPa, and aged them: it put a vacancy (neutral, and +2) or a proton at each O, or a hydride beside each metal atom, relaxed, undid that and relaxed again, and kept any form that was over 0.04 eV lower with no O–O or metal–metal bond. A wider search can still find lower ones. A sputtered or ALD film isn't made so, and its structure may differ.", "known_errors": "At 34 sites r²SCAN's search was repeated with twice the effort and another seed. Of their 50 lowest barriers, 37 stayed within 0.05 eV. The rest moved by a median of 24%, and three several-fold, mostly as the defect began in another form. At the full cutoff and with opposite finite differences, 12 hops' r²SCAN prefactors moved by 0.08 of a decade (root mean square; 20%), but the harmonic approximation itself wasn't tested. Converged again in cells eight times as large, in r²SCAN at the lower cutoff, 61 barriers moved by 0.10 eV (root mean square; 12% of their mean), and most where the defect rearranges the film widely. Nine more had saddles whose filled level lay over r²SCAN's conduction edge or within 0.3 eV of it, and at least four of those ionised. Even with their electrons kept at the defect, the nine fell by 25% on average (17% in HSE06 at those structures), and two by over 75%. At the same structures, 31 r²SCAN barriers differed in VASP by 0.05 eV (root mean square; 6%). Against the RPA at the same structures, 36 barriers of defects with H were on average 12% lower in r²SCAN, and 7 to 8% in HSE06 and DD-PBE0, while HISS's scattered by 12%. For 24 of bare vacancies, the root mean square difference was 5% in HSE06 and DD-PBE0, 10% in r²SCAN and 14% in HISS.", "lab_check": "We found no measured barrier or rate that is known to be this defect's, so these values are unchecked. Models of films' anneals and transistors' drift that were built on like calculations have missed their tests against measurements.", "cell": {"atoms": "In36 Ga36 O108", "side_Å": 13.21, "film's_density_g/cm³": 6.02}, "site": "cell 5, site 135 (In3Ga), an O that was chosen at random, apart from its cell's others", "charges": [{"charge": "+1", "start": {"vacant_O_site_in_the_perfect_film": {"its_metals_(and_how_many_O_each_has)": "Ga at 1.87 Å (4 O), In at 2.22 Å (6 O), In at 2.23 Å (5 O), In at 2.45 Å (6 O)", "Bader_charge_e": -1.33, "electron's_potential_energy_over_the_mean_at_O_eV": 0.19}, "hydrogen_is": "H on metal", "hydrogen": [{"nearest_O_Å": 2.531, "its_metals": "In at 1.76 Å (3 O), In at 1.99 Å (5 O)", "Bader_charge_e": -0.4}]}, "search": "91 relaxations at neighbouring places, 39 NEBs and 42 saddles", "ionising": "It can give electrons to the conduction band, as it becomes a hydroxyl. In r²SCAN the lowest such way found has its top 1.23 eV over the start. That is only an upper bound, and has no rate, since the band lies well over its true edge at this k-point.", "hops": [{"hop": "from H on metal to a hydroxyl", "saddles_on_the_way": 1, "H_moves_Å": [1.87], "film's_change": {"furthest_move": "In by 0.34 Å", "bonds_broken": "1 Ga–O"}, "saddle": {"its_unstable_mode_moves_most": "H", "hydrogen": [{"nearest_O_Å": 1.5, "its_metals": "In at 1.86 Å (3 O)", "Bader_charge_e": 0.0}], "atoms_within_3.5_Å_of_the_moving_H_xyz": "H 0.00 0.00 0.00; O 1.16 -0.65 0.70; In -0.73 0.84 -1.49; Ga 0.19 -1.60 1.94; In -1.82 1.31 1.29; In 1.95 1.10 1.62; O -1.17 -0.51 2.45; O 0.03 2.17 1.82; O 0.19 -0.47 -2.84; O 2.22 1.82 -0.42; O -0.20 -3.21 1.16; O 2.87 -1.04 -1.57", "imaginary_wavenumber_cm⁻¹": 939}, "end": {"hydrogen_is": "a hydroxyl", "hydrogen": [{"nearest_O_Å": 0.973, "next_O_Å": 2.58, "between_those_O_Å": 2.81, "nearest_O's_metals": "Ga at 1.90 Å (4 O), In at 2.23 Å (5 O), In at 2.35 Å (6 O)", "Bader_charge_e": 0.57}], "trapped_electrons": {"of_the_highest_filled_level": "In with 3 O has 25% (and gains 0.87 e), In with 5 O has 10% (and gains 0.24 e)", "closest_of_those_metals": "In–In at 2.80 Å, against 3.16 in the perfect film"}}, "end_over_the_start_eV": {"r²SCAN": -0.28, "HSE06": -0.35, "DD-PBE0": -0.34, "HISS": -0.31, "HSE06, relaxed": -0.34}, "barrier_eV": {"r²SCAN": 0.54, "HSE06": 0.57, "DD-PBE0": 0.59, "HISS": 0.68, "HSE06, relaxed": 0.59}, "barrier's_range_across_methods": {"eV": 0.14, "percent_of_their_mean": 23}, "zero-point_change_eV": -0.07, "rates": {"100 °C": {"prefactor_THz": 48.0, "log10_of_the_rate_per_second": {"r²SCAN": 6.3, "HSE06": 6.0, "DD-PBE0": 5.7, "HISS": 4.5, "HSE06, relaxed": 5.7}, "range_in_decades": 1.9, "H's_rate_over_D's": 2.8}, "250 °C": {"prefactor_THz": 23.0, "log10_of_the_rate_per_second": {"r²SCAN": 8.1, "HSE06": 7.9, "DD-PBE0": 7.6, "HISS": 6.8, "HSE06, relaxed": 7.7}, "range_in_decades": 1.3, "H's_rate_over_D's": 2.0}, "400 °C": {"prefactor_THz": 17.0, "log10_of_the_rate_per_second": {"r²SCAN": 9.1, "HSE06": 9.0, "DD-PBE0": 8.8, "HISS": 8.1, "HSE06, relaxed": 8.8}, "range_in_decades": 1.0, "H's_rate_over_D's": 1.7}}}, {"hop": "H moves among the metals", "saddles_on_the_way": 3, "at_the_highest": "a rearrangement on the way", "H_moves_Å": [1.62], "film's_change": {"furthest_move": "O by 1.61 Å", "move_over_0.5_Å": "15 O, 6 In and 4 Ga", "bonds_broken": "9 In–O and 6 Ga–O", "bonds_made": "11 In–O and 2 Ga–O"}, "saddle": {"its_unstable_mode_moves_most": "Ga", "hydrogen": [{"nearest_O_Å": 2.465, "its_metals": "In at 1.85 Å (4 O), In at 2.42 Å (5 O)", "Bader_charge_e": -0.47}], "atoms_within_3.5_Å_of_the_moving_H_xyz": "H 0.00 0.00 0.00; In 1.29 1.00 -0.85; Ga 1.11 -1.44 1.34; In -0.81 1.96 1.17; O -2.23 0.47 0.94; O 2.40 -0.39 0.55; O 1.04 1.64 2.12; O 0.29 2.84 -0.53; In -2.77 -0.60 -0.82; O -1.66 0.27 -2.43; O -1.45 -2.19 -1.37; O -0.03 -1.31 2.71; O 1.39 0.02 -2.68; O 0.89 -3.04 0.54; In -0.37 -1.37 -2.95; In -2.07 -1.02 2.46", "imaginary_wavenumber_cm⁻¹": 109}, "end": {"hydrogen_is": "H on metal", "hydrogen": [{"nearest_O_Å": 2.489, "its_metals": "Ga at 1.61 Å (3 O), In at 2.41 Å (4 O)", "Bader_charge_e": -0.47}]}, "end_over_the_start_eV": {"r²SCAN": 0.24, "HSE06": 0.27, "DD-PBE0": 0.28, "HISS": 0.23, "HSE06, relaxed": 0.29}, "barrier_eV": {"r²SCAN": 0.96, "HSE06": 1.05, "DD-PBE0": 1.08, "HISS": 1.26, "HSE06, relaxed": 1.06}, "barrier's_range_across_methods": {"eV": 0.3, "percent_of_their_mean": 28}, "zero-point_change_eV": -0.1, "other_saddles_that_slow_it": [{"over_r²SCAN's_highest_eV": {"r²SCAN": -0.03, "HSE06": -0.08, "DD-PBE0": -0.1, "HISS": -0.2}, "imaginary_wavenumber_cm⁻¹": 93, "zero-point_change_eV": -0.05, "prefactor_THz": {"100 °C": 95.0, "250 °C": 79.0, "400 °C": 72.0}}], "rates": {"100 °C": {"prefactor_THz": 280.0, "log10_of_the_rate_per_second": {"r²SCAN": 1.2, "HSE06": 0.2, "DD-PBE0": -0.1, "HISS": -2.5, "HSE06, relaxed": 0.1}, "range_in_decades": 3.8, "H's_rate_over_D's": 1.2}, "250 °C": {"prefactor_THz": 170.0, "log10_of_the_rate_per_second": {"r²SCAN": 4.7, "HSE06": 4.0, "DD-PBE0": 3.8, "HISS": 2.1, "HSE06, relaxed": 3.9}, "range_in_decades": 2.6, "H's_rate_over_D's": 1.1}, "400 °C": {"prefactor_THz": 140.0, "log10_of_the_rate_per_second": {"r²SCAN": 6.7, "HSE06": 6.1, "DD-PBE0": 5.9, "HISS": 4.7, "HSE06, relaxed": 6.1}, "range_in_decades": 2.0, "H's_rate_over_D's": 1.1}}, "notes": ["Its rates, and H's over D's (in r²SCAN), count the other saddle given too, while the barrier and the prefactor beside them are those of r²SCAN's highest alone. A height over it is from single points at both saddles, as the search left them, with spin tested only at a narrow gap. Relaxed HSE06 takes HSE06's."]}, {"hop": "from H on metal to a hydroxyl", "saddles_on_the_way": 4, "H_moves_Å": [1.66], "film's_change": {"furthest_move": "O by 1.05 Å", "move_over_0.5_Å": "5 O and 3 In", "bonds_broken": "5 In–O and 1 Ga–O", "bonds_made": "4 In–O"}, "saddle": {"its_unstable_mode_moves_most": "H", "hydrogen": [{"nearest_O_Å": 1.391, "next_O_Å": 2.79, "between_those_O_Å": 3.09, "nearest_O's_metals": "In at 2.06 Å (6 O), In at 2.12 Å (5 O), In at 2.18 Å (5 O)", "its_metals": "In at 1.94 Å (3 O), In at 2.12 Å (5 O)", "Bader_charge_e": 0.02}], "atoms_within_3.5_Å_of_the_moving_H_xyz": "H 0.00 0.00 0.00; O -1.19 -0.36 0.62; In 1.44 0.92 -0.92; In -0.32 1.41 1.56; O -1.29 -0.23 -2.46; In -2.50 -0.90 -0.87; O 0.44 -0.37 2.75; O 2.78 -0.55 0.84; O -1.47 2.63 0.28; Ga 1.77 -1.45 2.05; O 1.63 -0.22 -2.62; In -1.36 -1.44 2.44; In 0.17 -1.75 -2.82; O 0.91 2.86 -1.54; O 1.56 2.24 2.01", "imaginary_wavenumber_cm⁻¹": 1123}, "end": {"hydrogen_is": "a hydroxyl", "hydrogen": [{"nearest_O_Å": 0.973, "next_O_Å": 2.59, "between_those_O_Å": 2.66, "nearest_O's_metals": "In at 2.09 Å (6 O), In at 2.17 Å (5 O), In at 2.33 Å (5 O)", "Bader_charge_e": 0.55}], "trapped_electrons": {"of_the_highest_filled_level": "In with 3 O has 22% (and gains 0.75 e), In with 5 O has 10% (and gains 0.27 e)", "closest_of_those_metals": "In–In at 2.84 Å, against 3.16 in the perfect film"}}, "end_over_the_start_eV": {"r²SCAN": 0.39, "HSE06": 0.37, "DD-PBE0": 0.42, "HISS": 0.57, "HSE06, relaxed": 0.37}, "barrier_eV": {"r²SCAN": 1.05, "HSE06": 1.12, "DD-PBE0": 1.17, "HISS": 1.32, "HSE06, relaxed": 1.14}, "barrier's_range_across_methods": {"eV": 0.27, "percent_of_their_mean": 23}, "zero-point_change_eV": -0.12, "rates": {"100 °C": {"prefactor_THz": 2500.0, "log10_of_the_rate_per_second": {"r²SCAN": 1.2, "HSE06": 0.2, "DD-PBE0": -0.4, "HISS": -2.5, "HSE06, relaxed": 0.0}, "range_in_decades": 3.7, "H's_rate_over_D's": 3.5}, "250 °C": {"prefactor_THz": 830.0, "log10_of_the_rate_per_second": {"r²SCAN": 4.8, "HSE06": 4.1, "DD-PBE0": 3.6, "HISS": 2.2, "HSE06, relaxed": 4.0}, "range_in_decades": 2.6, "H's_rate_over_D's": 2.2}, "400 °C": {"prefactor_THz": 530.0, "log10_of_the_rate_per_second": {"r²SCAN": 6.8, "HSE06": 6.3, "DD-PBE0": 6.0, "HISS": 4.8, "HSE06, relaxed": 6.2}, "range_in_decades": 2.0, "H's_rate_over_D's": 1.8}}}]}], "note_on_the_runs": "A run of rough relaxations has up to four, with the time of all and the steps of the longest.", "run_times": ["rough r²SCAN relaxations of a search, in our DFT code, 36 runs (180 atoms): 376 to 883 s each on 8 vCPUs (AMD EPYC, Intel Xeon).", "rough r²SCAN bands, with their saddles and descents, in our DFT code, 39 runs (180 atoms): 79 to 3,482 s each on 8 vCPUs (AMD EPYC, Intel Xeon).", "r²SCAN saddle search and single point, in our DFT code, 4 runs (180 atoms): 214 to 322 s each on 8 vCPUs (AMD EPYC).", "single points in HSE06, DD-PBE0, HISS, with the search for lower states, in our DFT code, 6 runs (180 atoms): 38 to 43 s each on one H200.", "HSE06 saddle search and single point, in our DFT code, 3 runs (180 atoms): 31 to 35 s each on one H200.", "r²SCAN relaxation and single point, in our DFT code, 3 runs (180 atoms): 174 to 186 s each on 8 vCPUs (AMD EPYC).", "HSE06 relaxation and single point, in our DFT code, 3 runs (180 atoms): 21 to 25 s each on one H200.", "the whole cell's rough r²SCAN force constants, by finite differences, in our DFT code, 4 runs (180 atoms): 177 to 192 s each on one H200.", "the whole cell's rough r²SCAN force constants, by finite differences, in our DFT code (180 atoms): 223 s on one H100.", "single points in r²SCAN, HSE06, DD-PBE0, HISS, with the search for lower states, in our DFT code, 2 runs (180 atoms): 48 to 56 s each on one H100."]}